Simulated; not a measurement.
{"what": "One Ar atom of 15 eV hits a monolayer of WS₂, along the normal, as an ion from a plasma would", "aimed_at": "point 1 of an evenly scattered sequence", "series": "Other records change one of the energy, the projectile, the angle, the aim and the surface.", "method": "Born–Oppenheimer dynamics on r²SCAN forces from plane-wave PAW DFT in VASP, at a cutoff of 400 eV, with the PAW files S_GW, W_sv_GW and Ar_GW, the Γ point, Gaussian smearing of 0.08 eV and no dipole correction. Our script moved the atoms by velocity Verlet, with a varying time step. The slab was relaxed in r²SCAN, to forces of 0.01 eV/Å, and starts at rest, with no thermal or zero-point motion. The Ar arrives as a neutral atom with 15 eV far from the surface, and stands for an ion that has been neutralised on its way in. Atoms over 7.1 Å to the side of the first contact have a weak friction, which takes up what would have spread sideways, unless the projectile has touched them or they're off their sites. Spin-polarised states are tried as atoms come loose. They're also tried every 70 steps while a bond is broken. If a trial's state is lower, and the atom or group that gains the moment is loose, that gets the difference back as motion, having been pulled back by too high a state. Otherwise the difference is lost. Whatever comes clear of the slab is taken out of the cell, and its energy is corrected for the rest of its way by calculating it and the slab apart. The run ends 60 fs after the last atom had 1 eV or was on its way out, or at a limit of time or steps. It goes on for up to 510 fs after the hardest collision while a halogen, or a projectile heavier than He, is driven in and most of the energy is potential, since it may then rebound. If a bond has changed, or the slab has gained or lost an atom, it's then relaxed with its back held, which is a sudden quench.", "surface": "The sheet has the bulk crystal's lattice, and hangs free. For this impact it was repeated sideways, to 2.25 times the area. The cell is W₃₆S₇₂, over 313 Å², and 3.1 Å thick.", "known_errors": "This is one trajectory, and no yield or mean. The first collision changes smoothly with the aim and the energy, but what leaves and what damage stays can change wholly with a shift of a few tenths of an Å, as a real surface's vibrations would bring. The surface is undamaged, where one under a plasma is soon disordered. The electrons stay in their ground state, so an ion's neutralisation energy and any heating of the electrons are left out. The usual cells' sizes and frictions were tested with the learned potential NEP89 and a ZBL repulsion, on 780 impacts of Ar at 25 to 75 eV on 13 surfaces, against cells of about 800 to 1,500 atoms, which for the amorphous ones were wider but no deeper. The projectile's fate was the same in 97%, and the energy that it kept differed by a mean 0.4% of the impact's. Where either cell lost an atom off its top, both lost as many in about 70%. The counts of broken bonds differed by 28% of their mean. The sheet has no substrate, which would stiffen it, and could catch or send back what passes through. This sort of impact hasn't been checked against measurements.", "depths": "Depths count down from the host's top, which is the highest atom of its own elements in the slab at rest, outside any loose molecule, and are negative above that. Bonds are judged by distance.", "first_atoms_near_the_line_of_flight_in_r²SCAN": [{"atom": "S", "depth_Å": 0.0, "off_the_line_by_Å": 0.49, "bonded_to": "3 W", "its_shortest_bond_Å": 2.41, "Bader_charge_e": -0.7}, {"atom": "W", "depth_Å": 1.56, "off_the_line_by_Å": 1.42, "bonded_to": "6 S", "its_shortest_bond_Å": 2.41, "Bader_charge_e": 1.41}, {"atom": "W", "depth_Å": 1.56, "off_the_line_by_Å": 1.91, "bonded_to": "6 S", "its_shortest_bond_Å": 2.41, "Bader_charge_e": 1.41}, {"atom": "S", "depth_Å": 3.13, "off_the_line_by_Å": 0.49, "bonded_to": "3 W", "its_shortest_bond_Å": 2.41, "Bader_charge_e": -0.7}], "outcome_in_r²SCAN": "The Ar is reflected, and keeps 5.87 eV (39.2% of its energy). Nothing else leaves within 604 fs. No bond is left broken or new.", "the_trajectory_in_r²SCAN": {"fs": 604, "steps": 173, "the_projectile's_greatest_depth_Å": -1.12, "its_closest_approaches_Å": {"S": 1.83, "W": 2.95}, "what_came_clear": [{"what": "Ar", "through": "the top", "clear_after_fs": 121, "kinetic_energy_far_away_eV": 5.87, "degrees_from_the_normal": 23, "turned_by_degrees": 157, "cost_of_the_rest_of_its_way_when_taken_out_eV": 0.01}], "greatest_kinetic_energy_of_one_of_the_slab's_atoms_eV": {"S": {"in_the_trajectory": 4.32, "from_a_head-on_collision_of_two_free_atoms": 14.82}, "W": {"in_the_trajectory": 2.17, "from_a_head-on_collision_of_two_free_atoms": 8.8}}, "where_the_energy_is_at_the_end_eV": {"the_motion_of_all_that_left": 5.87, "the_motion_of_all_that_stayed": 2.97, "potential_energy": 4.44, "taken_up_by_friction": 1.82, "lost_by_the_total's_error": -0.1}, "some_steps": {"columns": ["fs", "the projectile's depth, Å", "its kinetic energy, eV", "its nearest atom, Å", "the slab's kinetic energy, eV", "the potential energy, eV"], "rows": [[1.3, -3.69, 15.01, "S 3.72", 0.0, -0.01], [8.9, -3.04, 14.9, "S 3.08", 0.0, 0.1], [16.7, -2.39, 13.87, "S 2.46", 0.03, 1.11], [25.1, -1.75, 8.95, "S 1.93", 0.77, 5.3], [29.3, -1.51, 5.47, "S 1.83", 2.22, 7.35], [42.4, -1.15, 1.1, "S 2.20", 2.94, 11.0], [69.0, -1.48, 3.0, "S 2.39", 6.57, 5.45], [83.9, -2.08, 5.2, "S 2.77", 3.96, 5.87], [96.5, -2.68, 5.77, "S 3.18", 2.79, 6.5], [108.7, -3.28, 5.88, "S 3.59", 2.86, 6.33], [120.9, -3.88, 5.89, "S 4.12", 3.43, 5.75], [162.6, null, null, null, 6.27, 2.89], [578.9, null, null, null, 3.09, 4.39]]}}, "the_hardest_collision": {"about": "The step with the greatest force on the projectile, before anything had left. Its potential energy counts from the slab at rest and the projectile far away, and is a single point in each method on r²SCAN's structures.", "fs": 29.3, "depth_Å": -1.51, "nearest_atom": "S", "distance_Å": 1.83, "r²SCAN_force_eV_per_Å": 17.2, "the_projectile's_kinetic_energy_eV": 5.47, "potential_energy_eV": {"r²SCAN": 7.35, "r²SCAN+rVV10": 7.19, "PBEsol": 6.78, "RPBE": 7.69}, "the_methods'_spread": "0.91 eV, which is 6% of the impact's energy"}, "starting_structure": {"about": "36 atoms at and beneath the first contact, relaxed in r²SCAN. All places are in Cartesian Å, with x and y from the aim, and z from the host's top. The line of flight crosses x = y = 0 at z = 2.00.", "cell": [[-9.512, 16.475, 0.0], [-9.512, -16.475, 0.0], [0.0, 0.0, 17.1]], "r²SCAN_gap_on_these_k-points_eV": 2.03, "atoms": ["S -0.49 -0.01 0.00", "S 2.68 -0.01 0.00", "S 1.10 2.73 0.00", "S 1.10 -2.76 0.00", "S -2.08 2.73 0.00", "S -2.08 -2.76 0.00", "S -3.66 -0.01 0.00", "S 4.27 2.73 0.00", "S 4.27 -2.76 0.00", "S -0.49 5.48 0.00", "S -0.49 -5.50 0.00", "S 5.85 -0.01 0.00", "S -5.25 2.73 0.00", "S -5.25 -2.76 0.00", "S 2.68 5.48 0.00", "W 1.09 0.90 -1.56", "W -0.49 -1.84 -1.56", "W -2.08 0.90 -1.56", "W 2.68 -1.84 -1.56", "W -0.49 3.65 -1.56", "W -3.66 -1.84 -1.56", "W 4.27 0.90 -1.56", "W 2.68 3.65 -1.56", "W 1.09 -4.59 -1.56", "W -2.08 -4.59 -1.56", "W -3.66 3.65 -1.56", "W -5.25 0.90 -1.56", "S -0.49 -0.01 -3.13", "S 2.68 -0.01 -3.13", "S 1.09 2.73 -3.13", "S 1.09 -2.76 -3.13", "S -2.08 2.73 -3.13", "S -2.08 -2.76 -3.13", "S -3.66 -0.01 -3.13", "S 4.27 2.73 -3.13", "S 4.27 -2.76 -3.13"]}, "run_times": ["r²SCAN relaxation in VASP (108 atoms): 1,420 s on 32 vCPUs (Intel Xeon).", "single points of a free atom or molecule in VASP, in several spin states (r²SCAN) (1 atoms): 32 s on 16 vCPUs (AMD EPYC).", "a leg of a r²SCAN trajectory in VASP, 3 runs (109 atoms): 788 to 7,364 s each on 32 vCPUs (AMD EPYC, Intel Xeon).", "single points in VASP (r²SCAN, r²SCAN+rVV10, PBEsol, RPBE), 2 runs (108 to 109 atoms): 535 to 551 s each on 32 vCPUs (Intel Xeon).", "single points of a free atom or molecule in VASP, in several spin states (r²SCAN, r²SCAN+rVV10, PBEsol, RPBE) (1 atoms): 54 s on 16 vCPUs (AMD EPYC).", "r²SCAN single point in VASP, with Bader's charges by critic2 (108 atoms): 315 s on 32 vCPUs (AMD EPYC)."]}